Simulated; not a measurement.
{"formula": "Sr5Ag3", "space_group": "I4/mcm", "property": "Bader charges", "method": {"name": "r²SCAN, with Bader's analysis of an all-electron density by linearised augmented plane waves (LAPW), on the structure that was relaxed by PAW", "program": "The DFT code, after a first analysis in the DFT code", "known_error": "LAPW is used since a first analysis by PAW showed a very flat density between the atoms. There a small change of the density can create, remove or multiply the electrons outside the atoms, and the DFT code warns that even a small error or strain can change an atom's charge by over 1 e. We give no figure for LAPW's own error, and these values are for one functional, one volume and one k-mesh, and for its default basis. A larger basis can still change or remove a faint maximum."}, "notes": ["Sites are numbered by element in the order of the structure's list, and are given only where an element's atoms differ by 0.05 e or more.", "A Bader charge is not an oxidation state: in a salt it's usually smaller, and in an alloy it also counts how the atoms share the space.", "Our own script averages the atoms' charges, and gives any maximum of the density on a bond between two like atoms of a non-metal or metalloid to those atoms.", "Electrons between the atoms, as in an electride, count as an atom's unless the density has a maximum there."], "structure": {"cell": {"a": 8.423, "c": 16.18}, "sites": [["Sr", "4c", 0, 0, 0], ["Sr", "16l", 0.1712, 0.6712, 0.1435], ["Ag", "4a", 0, 0, 0.25], ["Ag", "8h", 0.3808, 0.8808, 0]], "relaxed_in": "r²SCAN", "starting_structure": "a guess, made by putting other elements into another crystal's structure, and relaxing or resizing it with learned potentials"}, "values": {"mean_charges_e": {"Sr": 1.14, "Ag": -1.85}, "charges_of_unlike_sites_e": {"Ag1": -2.21, "Ag2": -1.67}, "mean_basin_volumes_Å3": {"Sr": 26.6, "Ag": 50.0}, "electrons_outside_the_atoms_per_formula_unit": 0.16}, "ground_state": {"method": "r²SCAN", "program": "dft", "energy_above_hull_meV_per_atom": null, "magnetic_order": "none", "kind_of_order_is_decided_in_this_method": false}, "notes_on_the_results": {"notes": ["The density has maxima away from the nuclei, whose 0.16 electrons per formula unit belong to no atom.", "Those maxima are faint: on the way to a nearby nucleus the density falls by at most 0.85%. The charges of a formula unit's atoms add up to the electrons outside the atoms, and so depend on them too.", "No other run in this record confirms LAPW's figures."]}, "run_times": {"this_property": ["r²SCAN single point with Bader charges (16 atoms, 147 k-points): 49 s on 4 vCPUs (AMD EPYC).", "r²SCAN all-electron LAPW single point with Bader charges (16 atoms, 147 k-points): 2.3 min on 4 vCPUs (Intel Xeon).", "Together these used 12 vCPU-minutes."]}}